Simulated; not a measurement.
{"property": "nucleation of a metal on a surface: a small cluster, flat against heaped", "metal": "Rh", "atoms": 6, "substrate": "hydroxylated α-Al₂O₃(0001), with 15.3 bridging OH per nm²", "series": ["Rh clusters on hydroxylated α-Al₂O₃(0001), with 15.3 bridging OH per nm², by the number of atoms", "Clusters of 6 atoms on hydroxylated α-Al₂O₃(0001), with 15.3 bridging OH per nm², by the metal", "Clusters of 6 Rh atoms, by the substrate"], "slab": "The slab was cut from the bulk crystal, with 4 Al–O₃–Al layers, of which the lowest is held. Each outer Al was replaced by three H. Its back is bare and relaxed. Its cell has 154 atoms.", "method": "Plane-wave PAW DFT, with a dipole correction, a 2×2 k-mesh and 0.03 eV of Gaussian smearing, from which the energies are extrapolated to none. r²SCAN+rVV10 (cutoff 570 eV) chose the structures. PBEsol (510 eV) and rev-vdW-DF2 (510 eV) relaxed those again wherever they give a value, with no wider search. All are on r²SCAN+rVV10's lattice. HSE06+D3(BJ) (510 eV) gives single points on r²SCAN+rVV10's structures. In the DFT code each final energy had a search for lower electronic states with collinear spins, which doesn't try every magnetic order. There is no spin–orbit, zero-point or thermal term, and no vibrations were calculated. The free atom is in each method's lowest state, which needn't be the real atom's.", "search": "The learned potentials PET-MAD-S v1.6.0 and PET-OMat-S v1.0.0 (with D3) and a third one relaxed 550 random, grown and altered starts, and any that split or came within 4.3 Å of its periodic image was dropped. r²SCAN+rVV10 at 450 eV on a 1×1 k-mesh shifted off Γ began to relax 15 of their low structures, and went on with 5, of which 3 had the full settings. A potential also chose some of the relaxations' steps, but every structure here ends on DFT's own forces (at most 0.06 eV/Å, or 0.08 in the other relaxed methods). In PBEsol the lone adatom is a lower one, at another site or spin than the one that is printed, from a separate search for its diffusion in the same cell. The clusters had no such search, so that is left out of the agreement on the binding's sign.", "definitions": "A cluster is heaped if an atom sits on top of others, or stands over 1.2 Å above one and clearly further from the slab, so an upright one counts. Any other is called flat, and can be tilted, puckered or even three-dimensional. Either may be a saddle. One under which a bond of the slab has parted counts apart, as reacted. Reactions, alloying and defects weren't searched for. But for their difference, the energies are of the lower of flat and heaped, and a positive binding is a gain.", "known_errors": "This method missed our own marks against measurements. In r²SCAN+rVV10, dimers' binding on metals had a median error of 47% (0.09 eV; always guessing the measured median gives 34%), too strong in 6 of 14, with the right sign in 10 of 11 changes over 0.1 eV. Lone atoms' binding, nearly all on metals, had a median error of 26% (0.53 eV; always guessing the measured median gives 15%), too strong in 21 of 26, with the right sign in 48 of 62 changes over 0.1 eV. Whether the flat cluster of six is the lower gave the observed wetting in 50 of 59 pairs, and wrongly said 'wets' in 9 and 'does not wet' in 0, while guessing that metals alone are wetted gets 50. No nitride, silica or passivated face was among these. A search of twice the effort from another seed, on 25 random pairs of this sort, ended over 0.1 eV lower for 8 of 129 structures and as much higher for 1 (by at most 1.2 eV, or 11% of that one's binding against free atoms). It found 6 forms that the first hadn't, and missed 3. With a denser mesh (and a metal one layer thicker) or a wider sheet, the binding per atom of 12 clusters of four against free atoms moved by at most 0.09 eV (2%). Heaped less flat moved by at most 0.11 eV (10% of its mean size), but for one case whose new search missed the lowest heap, by 2.0 eV.", "doubts": ["Some of these results are doubtful; see the notes after them."], "note": "Its flat form's atoms differ in height by 1.1 Å, so that form isn't a level layer.", "energies_eV": {"heaped less flat, for the whole cluster (positive if flat is lower)": {"r²SCAN+rVV10": -2.59, "PBEsol": -2.74, "rev-vdW-DF2": -2.44, "HSE06+D3(BJ)": -2.4}, "binding per atom, against lone adatoms": {"r²SCAN+rVV10": 2.15, "PBEsol": 2.4, "rev-vdW-DF2": 2.23, "HSE06+D3(BJ)": 1.64}, "binding of the last atom, against a lone adatom": {"r²SCAN+rVV10": 2.83, "PBEsol": 2.97, "rev-vdW-DF2": 2.73}, "energy per atom over the bulk metal": {"r²SCAN+rVV10": 2.53, "PBEsol": 2.69, "rev-vdW-DF2": 2.51}, "binding per atom, against free atoms": {"r²SCAN+rVV10": 3.25, "PBEsol": 3.98, "rev-vdW-DF2": 3.6, "HSE06+D3(BJ)": 2.69}, "binding against two clusters, of 4 and 2 atoms": {"r²SCAN+rVV10": 3.9, "PBEsol": 4.54, "rev-vdW-DF2": 4.02, "HSE06+D3(BJ)": 3.2}, "binding against two clusters, of 3 and 3 atoms": {"r²SCAN+rVV10": 4.21, "PBEsol": 4.63, "rev-vdW-DF2": 4.23}}, "agreement_on_the_sign": {"heaped less flat, for the whole cluster (positive if flat is lower)": "all 4 methods agree", "binding per atom, against lone adatoms": "all 3 methods agree"}, "structures_in_r²SCAN+rVV10": {"surface_cell_ang": [[12.58, 0.0], [-6.29, 10.89]], "flat": {"shape": "three-dimensional", "raised_atoms": 0, "distances_between_neighbours_ang": [2.32, 2.33, 2.41, 2.41, 2.43, 2.43, 2.53], "each_atom's_nearest_in_the_slab_ang": ["H 2.66, H 2.87", "H 2.42", "O 2.25, H 2.25, H 2.48", "O 2.31, H 2.38, H 2.62, H 2.62, H 2.65", "O 2.14, H 2.41", "H 2.42"], "heights_over_the_clean_slab's_highest_atom_but_H_ang": [3.17, 3.21, 2.17, 2.18, 2.11, 3.23], "largest_move_of_a_slab_atom_but_H_ang": 0.12, "bader_charge_e": 0.02, "atoms'_Hirshfeld_moments_muB": [1.7, -1.2, -1.4, 1.8, 0.2, -1.1], "moment_of_the_cell_muB": 0.0, "highest_filled_and_lowest_empty_level_on_the_mesh_from_the_vacuum_eV": [-4.39, -3.78], "binding_within_the_cluster_lifted_off_and_frozen_eV": 13.59, "binding_of_that_frozen_cluster_to_the_slab_eV": 3.34, "distance_to_its_periodic_image_ang": 5.9, "atoms_from_its_middle_ang": ["Rh -1.70 -1.41 0.49", "Rh 0.42 2.03 0.53", "Rh 2.59 2.19 -0.51", "Rh -3.25 -2.82 -0.50", "Rh -0.10 -0.08 -0.57", "Rh 2.04 0.09 0.56"], "nearest_slab_atoms_ang": ["O -0.30 -0.22 -2.70", "O 3.24 2.82 -2.57", "H 0.78 2.46 -1.83", "O -3.88 -3.32 -2.67", "H -3.12 -2.73 -2.88", "H 0.46 0.39 -2.86", "H 2.54 0.08 -1.82", "H -1.72 1.53 -1.82", "H -0.98 -3.00 -1.79", "H -2.75 -0.60 -1.81", "H -5.18 -1.55 -1.82", "H 3.99 3.45 -2.57", "H 1.78 4.61 -1.80", "H 1.68 -1.98 -1.82", "H -1.86 -5.07 -1.80", "O 0.66 2.43 -2.80", "O 2.46 0.21 -2.78", "O -1.12 -2.88 -2.75", "O -2.90 -0.67 -2.77", "H 5.33 0.99 -1.81", "Al 3.63 1.31 -3.59"]}, "heaped": {"shape": "three-dimensional", "raised_atoms": 3, "distances_between_neighbours_ang": [2.49, 2.5, 2.5, 2.52, 2.53, 2.53, 2.53, 2.53, 2.54, 2.54, 2.54, 2.62], "each_atom's_nearest_in_the_slab_ang": ["O 2.28, H 2.33, H 2.52, H 2.53", "H 2.48", "H 2.55", "H 2.22, O 2.25, H 2.42", "H 4.30", "H 4.13"], "heights_over_the_clean_slab's_highest_atom_but_H_ang": [2.1, 3.28, 3.38, 2.1, 4.6, 4.6], "largest_move_of_a_slab_atom_but_H_ang": 0.12, "bader_charge_e": 0.03, "atoms'_Hirshfeld_moments_muB": [1.4, 1.9, 1.9, 1.4, 1.6, 1.6], "moment_of_the_cell_muB": 10.0, "highest_filled_and_lowest_empty_level_on_the_mesh_from_the_vacuum_eV": [-3.73, -3.28], "binding_within_the_cluster_lifted_off_and_frozen_eV": 16.99, "binding_of_that_frozen_cluster_to_the_slab_eV": 2.52, "distance_to_its_periodic_image_ang": 9.1, "atoms_from_its_middle_ang": ["Rh -0.97 -0.88 -1.24", "Rh -1.16 1.37 -0.07", "Rh 1.16 -1.37 0.04", "Rh 1.03 0.82 -1.24", "Rh -0.98 -0.78 1.26", "Rh 0.92 0.84 1.26"], "nearest_slab_atoms_ang": ["H -0.73 1.29 -2.51", "O 1.77 1.55 -3.24", "O -1.73 -1.45 -3.32", "H -1.01 -0.84 -3.57", "H 1.19 -1.24 -2.50", "H -3.11 0.35 -2.48", "H 2.52 2.18 -3.21", "O 1.02 -1.05 -3.45", "H 0.31 3.36 -2.47", "O -0.80 1.18 -3.48", "H 0.31 -3.24 -2.48", "H 3.84 -0.25 -2.47", "Al 2.18 0.06 -4.27"]}}, "states_in_HSE06+D3(BJ)": {"flat": {"moment_of_the_cell_muB": 0.0, "highest_filled_and_lowest_empty_level_on_the_mesh_from_the_vacuum_eV": [-4.62, -3.2]}, "heaped": {"moment_of_the_cell_muB": 10.0, "highest_filled_and_lowest_empty_level_on_the_mesh_from_the_vacuum_eV": [-3.69, -2.92]}, "clean slab": {"band_edges_from_the_vacuum_on_a_3x3_mesh_through_Gamma_eV": [-6.32, -0.63]}, "D3's_part_of_heaped_less_flat_which_can_jump_with_coordination_eV": 0.48}, "lone_adatom": {"binding_against_the_free_atom_eV": {"r²SCAN+rVV10": 1.11, "PBEsol": 1.59, "rev-vdW-DF2": 1.37, "HSE06+D3(BJ)": 1.06}, "in_r²SCAN+rVV10": {"each_atom's_nearest_in_the_slab_ang": ["O 2.09, H 2.30"], "heights_over_the_clean_slab's_highest_atom_but_H_ang": [2.0], "largest_move_of_a_slab_atom_but_H_ang": 0.07, "bader_charge_e": -0.02, "atoms'_Hirshfeld_moments_muB": [1.0], "moment_of_the_cell_muB": 1.0, "highest_filled_and_lowest_empty_level_on_the_mesh_from_the_vacuum_eV": [-3.63, -2.5]}}, "free_atom's_unpaired_electrons": {"r²SCAN+rVV10": 3.0, "PBEsol": 3.0, "rev-vdW-DF2": 3.0, "HSE06+D3(BJ)": 3.0}, "bulk_metal_cohesive_energy_eV": {"r²SCAN+rVV10": 5.79, "PBEsol": 6.67, "rev-vdW-DF2": 6.11}, "clean_slab_in_r²SCAN+rVV10": {"band_edges_from_the_vacuum_on_a_3x3_mesh_through_Gamma_eV": [-5.57, -0.57]}, "other_runs": "Those of the lone adatom, the clean slab and the other references are in this pair's record of two atoms, and each smaller cluster's in its own.", "notes_on_the_results": {"doubts": ["The lone adatom is only metastable. A separate search found one that stretches or opens a bond of the surface, and is more strongly bound by 0.12 eV in PBEsol (7% of its binding) and 0.44 eV in r²SCAN+rVV10 (28% of its binding).", "The program questioned the state or energy of the heaped cluster in HSE06+D3(BJ) (unconfirmed_state)."]}, "run_times": ["relaxations with a learned potential, and not DFT, 4 runs (160 atoms): 3 to 44 s each on one shared H100.", "search for a cluster's structures on the learned potential PET-MAD-S v1.6.0 (160 atoms): 915 s on 8 vCPUs (AMD EPYC).", "search for a cluster's structures on the learned potential PET-OMat-S v1.0.0 (160 atoms): 1,686 s on 8 vCPUs (AMD EPYC).", "r²SCAN+rVV10 points of a first look at a cluster (first steps chosen on PET-MAD-S v1.6.0, corrected to them), in the DFT code, 3 runs (160 atoms): 235 to 260 s each on 8 vCPUs (AMD EPYC).", "r²SCAN+rVV10 points of a first look at a cluster (first steps chosen on PET-OMat-S v1.0.0, corrected to them), in the DFT code, 7 runs (160 atoms): 202 to 1,061 s each on 8 vCPUs (AMD EPYC, Intel Xeon).", "r²SCAN+rVV10 points of a first look at a cluster, in the DFT code, 5 runs (160 atoms): 203 to 393 s each on 8 vCPUs (AMD EPYC, Intel Xeon).", "r²SCAN+rVV10 points that relax a cluster (first steps chosen on PET-OMat-S v1.0.0, corrected to them), in the DFT code (160 atoms): 636 s on 8 vCPUs (Intel Xeon).", "r²SCAN+rVV10 points that relax a cluster, in the DFT code, 4 runs (160 atoms): 87 to 578 s each on 8 vCPUs (AMD EPYC, Intel Xeon).", "r²SCAN+rVV10 points that relax a cluster, with the search for lower states (first steps chosen on PET-OMat-S v1.0.0, corrected to them), in the DFT code (160 atoms): 6,707 s on 16 vCPUs (Intel Xeon).", "r²SCAN+rVV10 points that relax a cluster, with the search for lower states, in the DFT code, 3 runs (160 atoms): 1,041 to 3,470 s each on 16 vCPUs (AMD EPYC).", "PBEsol points that relax a cluster, with the search for lower states (first steps chosen on PET-OMat-S v1.0.0, corrected to them), in the DFT code (160 atoms): 1,431 s on 16 vCPUs (Intel Xeon).", "rev-vdW-DF2 points that relax a cluster, with the search for lower states (first steps chosen on PET-OMat-S v1.0.0, corrected to them), in the DFT code (160 atoms): 1,244 s on 16 vCPUs (Intel Xeon 6975P-C).", "HSE06+D3(BJ) single point of a cluster on its slab, with the search for lower states, in the DFT code, 2 runs (160 atoms): 11,275 to 14,280 s each on 32 vCPUs (Intel Xeon).", "r²SCAN+rVV10 single points of a cluster lifted off its slab, with the search for lower states, in the DFT code, 2 runs (6 atoms): 1,409 to 2,024 s each on 8 vCPUs (Intel Xeon).", "PBEsol points that relax a cluster, with the search for lower states, in the DFT code (160 atoms): 2,294 s on 16 vCPUs (Intel Xeon).", "rev-vdW-DF2 points that relax a cluster, with the search for lower states, in the DFT code, 2 runs (160 atoms): 1,088 to 1,530 s each on 16 vCPUs (Intel Xeon, Intel Xeon 6975P-C)."]}